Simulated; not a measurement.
{"series": "Local modes of C_O–Ga_Zr in monoclinic ZrO₂, by charge", "what_changes": "the charge", "about": "These values are gathered from the members' own records, and the series may have further members that aren't given here. A pair of members is compared in the methods that have both. The methods disagree on it if two put it in opposite orders, each by more than any stated margin, and it's otherwise too close to tell if one is within that margin. Signs are counted likewise. A percentage is null where the mean size is within the margin. Agreement between methods doesn't show that they're right.", "quantities": [{"quantity": "the harmonic wavenumber of the highest local vibrational mode of the defect's light atoms and their neighbours, in cm⁻¹", "methods_and_checks": ["Plane-wave PAW DFT in VASP, by finite displacements, in cells of 64 to 224 sites. Each method relaxes the defect itself, on one fixed lattice. A mode counts as local only outside the host's phonon bands, so a defect with none may still vibrate faster than one whose mode lies in a gap between them. Another method's value is for the mode that is highest in r²SCAN, though it may not be that method's own highest. It's r²SCAN's value times their ratio, which may be from a smaller cell or fewer k-points. A small v is a vacancy. For modes of heavier atoms, r²SCAN passed a check against 45 measured lines in semiconductors, with none in an oxide. It found no mode for one. Its harmonic values of the rest were 2.0% off on average and 9% at worst, and its changes between defects in one host were 8% off, with the right sign in 269 of the 270 that were over 3%. HSE06 was about 2% off, and PBEsol and RPBE 3 to 4% too low."], "members": [{"member": "+1", "note": "In r²SCAN it lies 26% above the host's phonon bands. The light atom with the largest share is C (68%), which is nearest to O at 1.43 Å and O at 1.43 Å. Its form may be metastable in r²SCAN.", "r²SCAN": 1013.0, "HSE06": 1048.0, "PBEsol": 1004.0, "RPBE": 984.0}, {"member": "+2", "note": "In r²SCAN it lies 50% above the host's phonon bands. The light atom with the largest share is C (64%), which is nearest to O at 1.34 Å and O at 1.34 Å.", "r²SCAN": 1206.0, "HSE06": 1238.0, "PBEsol": 1205.0, "RPBE": 1182.0}, {"member": "+3", "note": "In r²SCAN it lies 79% above the host's phonon bands. The light atom with the largest share is C (68%), which is nearest to O at 1.27 Å and O at 1.27 Å.", "r²SCAN": 1446.0, "HSE06": 1504.0, "PBEsol": 1443.0, "RPBE": 1428.0}], "agreement": {"margin": 10.0, "all methods": {"on_each_member's_sign": {"agree": 3, "disagree": 0}, "on_each_pair's_order": {"agree": 3, "disagree": 0}}, "HSE06 against r²SCAN": {"on_each_member's_sign": {"agree": 3, "disagree": 0}, "on_each_pair's_order": {"agree": 3, "disagree": 0}, "mean_difference": 41.7, "mean_absolute_difference_as_percent_of_the_mean_size": 3.4, "mean_absolute_difference_in_changes_between_members_as_percent_of_their_mean_size": 6.0}, "PBEsol against r²SCAN": {"on_each_member's_sign": {"agree": 3, "disagree": 0}, "on_each_pair's_order": {"agree": 3, "disagree": 0}, "mean_difference": -4.33, "mean_absolute_difference_as_percent_of_the_mean_size": 0.4, "mean_absolute_difference_in_changes_between_members_as_percent_of_their_mean_size": 1.8}, "RPBE against r²SCAN": {"on_each_member's_sign": {"agree": 3, "disagree": 0}, "on_each_pair's_order": {"agree": 3, "disagree": 0}, "mean_difference": -23.7, "mean_absolute_difference_as_percent_of_the_mean_size": 1.9, "mean_absolute_difference_in_changes_between_members_as_percent_of_their_mean_size": 2.5}}}]}